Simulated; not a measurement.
{"formula": "Hf5SnSb2", "space_group": "I4/mcm", "property": "Bader charges", "method": {"name": "r²SCAN, with Bader's analysis of the density", "program": "our DFT code", "known_error": "In our tests on over 100 crystals, our DFT code's and VASP's mean charges of an element differed by 0.01 e in the median, and by about 0.3 e at most, in perchlorates, where our DFT code's match a calculation with all the electrons."}, "notes": ["Sites are numbered by element in the order of the structure's list, and are given only where an element's atoms differ by 0.05 e or more.", "A Bader charge is not an oxidation state: in a salt it's usually smaller, and in an alloy it also counts how the atoms share the space.", "Our own script averages the atoms' charges, and gives any maximum of the density on a bond between two like atoms of a non-metal or metalloid to those atoms.", "Electrons between the atoms, as in an electride, count as an atom's unless the density has a maximum there.", "The values leave out spin–orbit coupling."], "values": {"mean_charges_e": {"Hf": 0.96, "Sn": -1.44, "Sb": -1.67}, "charges_of_unlike_sites_e": {"Hf1": 0.84, "Hf2": 0.99}, "mean_basin_volumes_Å3": {"Hf": 17.6, "Sn": 25.8, "Sb": 29.1}}, "structure": {"cell": {"a": 11.021, "c": 5.667}, "sites": [["Hf", "4b", 0, 0.5, 0.25], ["Hf", "16k", 0.0754, 0.2242, 0], ["Sn", "4a", 0, 0, 0.25], ["Sb", "8h", 0.1653, 0.6653, 0]], "relaxed_in": "r²SCAN", "starting_structure": "a guess, made by putting other elements into another crystal's structure, and relaxing or resizing it with learned potentials"}, "ground_state": {"method": "r²SCAN", "program": "our DFT code", "energy_above_hull_meV_per_atom": 6, "magnetic_order": "none"}, "run_times": {"this_property": ["Our DFT code, r²SCAN single point with Bader charges (16 atoms, 320 k-points): 38 s on 16 vCPUs (Intel Xeon)."]}}